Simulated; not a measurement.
{"series": "Reactions of Mo(MeCp)(CO)2(NO), by its Mo–MeCp, at models of a dielectric's sites", "what_changes": "the site", "about": "These values are gathered from the members' own records, and the series may have further members that aren't given here. A pair of members is compared in the methods that have both. The methods disagree on it if two put it in opposite orders, each by more than any stated margin, and it's otherwise too close to tell if one is within that margin. Signs are counted likewise. A percentage is null where the mean size is within the margin. Agreement between methods doesn't show that they're right.", "quantities": [{"quantity": "the reaction's enthalpy at 298 K, in kJ/mol", "methods_and_checks": ["Single points in def2-TZVPD in PySCF, on ωB97X-D3(BJ) structures (or in a few cases ωB97X-V's) that the learned potential OrbMol-v2 proposed, with harmonic thermal terms. Each is one reaction of free molecules in the gas, which was listed by rule, and the pair may react faster in another way. Against measurements on small molecules, ωB97M-V missed three of our five marks. Its reaction enthalpies are off by 7 kJ/mol on average (8%) in 27 cases with no transition metal, which passed, and by 20 (24%) in 14 with one, which missed. Its 16 rates of abstraction are off threefold on average, which passed. Its 12 other rates are off twentyfold, and their changes between like cases by 106%, which missed. The worst are its only two of transition metals: Ti(NMe2)4 with NH3 is ten million times too slow, for no known reason, and Fe(CO)4 with H2, which changes spin, 20,000 times too fast. Its 20 activation energies are off by 7 kJ/mol (42%), which missed. In that order CCSD(T), which lacks that Ti case, is off by 6%, 16%, elevenfold, eightfold and 21%. Four more cases have no calculated rate. Nearly all the rates are of silanes and germanes, and none is of Mo, W, Ru, Rh or Ir, nor of an exchange between centres, a silylation, an addition to an oxo or a transfer of O. The second reactant is a small molecule that stands for one site of a surface, and its other groups only cap the bonds that would go on into the solid. It's free in the gas, so it lacks the solid's stiffness, crowding and neighbouring sites, and a cap that bends round and binds can set a value or a trend. Each molecule is taken as a monomer, though some dimerise, as many of Al's do. No site's model was checked against a measurement on a surface. So a small difference between two sites may be chance."], "members": [{"member": "a hydride (silica, as SiH(OSiH3)3), at its Si–H: Mo(MeCp)(CO)2(NO) + SiH(OSiH3)3 → MoH(CO)2(NO) + Si(OSiH3)3(cyclo[C(CH3)CHCHCHCH]) (MeCp is methylcyclopentadienyl, C6H7)", "ωB97M-V": 290.3, "PW6B95-D3(BJ)": 303.7, "PBE0-D3(BJ)": 292.0, "r²SCAN-D4": 291.5}, {"member": "a hydride on nitride (silicon nitride, as SiH(NH2)3), at its Si–H: Mo(MeCp)(CO)2(NO) + SiH(NH2)3 → MoH(CO)2(NO) + Si(NH2)3(cyclo[C(CH3)CHCHCHCH]) (MeCp is methylcyclopentadienyl, C6H7)", "ωB97M-V": 303.5, "PW6B95-D3(BJ)": 315.6, "PBE0-D3(BJ)": 305.0, "r²SCAN-D4": 304.9}, {"member": "a phenolic hydroxyl (an oxidised carbon mask, or a resist, as C6H5OH), at its H–OC6H5: Mo(MeCp)(CO)2(NO) + C6H5OH → Mo(OC6H5)(CO)2(NO) + MeCpH (MeCp is methylcyclopentadienyl, C6H7)", "note": "In the product the new group has bent back and binds the metal again (Mo–C 2.36 Å, order 0.18; Mo–C 2.50 Å, order 0.25), which lowers its enthalpy and entropy. A surface may not allow that, unless it's by a neighbouring group of the site itself.", "ωB97M-V": 145.0, "PW6B95-D3(BJ)": 141.8, "PBE0-D3(BJ)": 138.9, "r²SCAN-D4": 126.7}, {"member": "a silanol on nitride (silicon nitride, as Si(OH)(NH2)3), at its H–OSi(NH2)3: Mo(MeCp)(CO)2(NO) + Si(OH)(NH2)3 → Mo(OSi(NH2)3)(CO)2(NO) + MeCpH (MeCp is methylcyclopentadienyl, C6H7)", "note": "In the product the new group has bent back and binds the metal again (Mo–N 2.28 Å, order 0.40), which lowers its enthalpy and entropy. A surface may not allow that, unless it's by a neighbouring group of the site itself. Its own record has other doubts.", "ωB97M-V": 85.1, "PW6B95-D3(BJ)": 81.2, "PBE0-D3(BJ)": 78.2, "r²SCAN-D4": 69.9}, {"member": "a silanol, in a model with no Si–H (silica, as Si(OH)4), at its H–OSi(OH)3: Mo(MeCp)(CO)2(NO) + Si(OH)4 → Mo(OSi(OH)3)(CO)2(NO) + MeCpH (MeCp is methylcyclopentadienyl, C6H7)", "note": "In the product the new group has bent back and binds the metal again (Mo–O 2.27 Å, order 0.24), which lowers its enthalpy and entropy. A surface may not allow that, unless it's by a neighbouring group of the site itself. Its own record has other doubts.", "ωB97M-V": 112.8, "PW6B95-D3(BJ)": 110.0, "PBE0-D3(BJ)": 111.0, "r²SCAN-D4": 98.4}, {"member": "an amino group (silicon nitride, as Si(NH2)4), at its H–NHSi(NH2)3: Mo(MeCp)(CO)2(NO) + Si(NH2)4 → Mo(NHSi(NH2)3)(CO)2(NO) + MeCpH (MeCp is methylcyclopentadienyl, C6H7)", "note": "In the product the new group has bent back and binds the metal again (Mo–N 2.28 Å, order 0.39), which lowers its enthalpy and entropy. A surface may not allow that, unless it's by a neighbouring group of the site itself.", "ωB97M-V": 108.1, "PW6B95-D3(BJ)": 103.3, "PBE0-D3(BJ)": 97.7, "r²SCAN-D4": 93.9}, {"member": "an amino group (silicon nitride, as Si(NH2)4), at its Si–NH2: Mo(MeCp)(CO)2(NO) + Si(NH2)4 → Mo(NH2)(CO)2(NO) + Si(NH2)3(cyclo[C(CH3)CHCHCHCH]) (MeCp is methylcyclopentadienyl, C6H7)", "ωB97M-V": 275.3, "PW6B95-D3(BJ)": 274.6, "PBE0-D3(BJ)": 263.7, "r²SCAN-D4": 257.8}, {"member": "an oxygen vacancy, which is an Si–Si bond (silica, as Si(OH)3(Si(OH)3)), at its Si–Si(OH)3: Mo(MeCp)(CO)2(NO) + Si(OH)3(Si(OH)3) → Mo(Si(OH)3)(CO)2(NO) + Si(OH)3(cyclo[C(CH3)CHCHCHCH]) (MeCp is methylcyclopentadienyl, C6H7)", "note": "In the product the new group has bent back and binds the metal again (Mo–O 2.33 Å, order 0.27), which lowers its enthalpy and entropy. A surface may not allow that, unless it's by a neighbouring group of the site itself. Its own record has other doubts.", "ωB97M-V": 223.0, "PW6B95-D3(BJ)": 228.9, "PBE0-D3(BJ)": 229.5, "r²SCAN-D4": 225.4}], "agreement": {"margin": 4.0, "all methods": {"on_each_member's_sign": {"agree": 8, "disagree": 0}, "on_each_pair's_order": {"agree": 28, "disagree": 0}}, "PW6B95-D3(BJ) against ωB97M-V": {"on_each_member's_sign": {"agree": 8, "disagree": 0}, "on_each_pair's_order": {"agree": 28, "disagree": 0}, "mean_difference": 2.0, "mean_absolute_difference_as_percent_of_the_mean_size": 3.0, "mean_absolute_difference_in_changes_between_members_as_percent_of_their_mean_size": 7.9}, "PBE0-D3(BJ) against ωB97M-V": {"on_each_member's_sign": {"agree": 8, "disagree": 0}, "on_each_pair's_order": {"agree": 28, "disagree": 0}, "mean_difference": -3.39, "mean_absolute_difference_as_percent_of_the_mean_size": 3.0, "mean_absolute_difference_in_changes_between_members_as_percent_of_their_mean_size": 7.2}, "r²SCAN-D4 against ωB97M-V": {"on_each_member's_sign": {"agree": 8, "disagree": 0}, "on_each_pair's_order": {"agree": 28, "disagree": 0}, "mean_difference": -9.32, "mean_absolute_difference_as_percent_of_the_mean_size": 5.5, "mean_absolute_difference_in_changes_between_members_as_percent_of_their_mean_size": 9.6}}}, {"quantity": "the enthalpy of the fastest path's highest saddle over the free reactants at 298 K, in kJ/mol", "methods_and_checks": ["Single points in def2-TZVPD in PySCF, on ωB97X-D3(BJ) structures (or in a few cases ωB97X-V's) that the learned potential OrbMol-v2 proposed, with harmonic thermal terms. Each is one reaction of free molecules in the gas, which was listed by rule, and the pair may react faster in another way. Against measurements on small molecules, ωB97M-V missed three of our five marks. Its reaction enthalpies are off by 7 kJ/mol on average (8%) in 27 cases with no transition metal, which passed, and by 20 (24%) in 14 with one, which missed. Its 16 rates of abstraction are off threefold on average, which passed. Its 12 other rates are off twentyfold, and their changes between like cases by 106%, which missed. The worst are its only two of transition metals: Ti(NMe2)4 with NH3 is ten million times too slow, for no known reason, and Fe(CO)4 with H2, which changes spin, 20,000 times too fast. Its 20 activation energies are off by 7 kJ/mol (42%), which missed. In that order CCSD(T), which lacks that Ti case, is off by 6%, 16%, elevenfold, eightfold and 21%. Four more cases have no calculated rate. Nearly all the rates are of silanes and germanes, and none is of Mo, W, Ru, Rh or Ir, nor of an exchange between centres, a silylation, an addition to an oxo or a transfer of O. The second reactant is a small molecule that stands for one site of a surface, and its other groups only cap the bonds that would go on into the solid. It's free in the gas, so it lacks the solid's stiffness, crowding and neighbouring sites, and a cap that bends round and binds can set a value or a trend. Each molecule is taken as a monomer, though some dimerise, as many of Al's do. No site's model was checked against a measurement on a surface. So a small difference between two sites may be chance."], "members": [{"member": "a hydride (silica, as SiH(OSiH3)3), at its Si–H: Mo(MeCp)(CO)2(NO) + SiH(OSiH3)3 → MoH(CO)2(NO) + Si(OSiH3)3(cyclo[C(CH3)CHCHCHCH]) (MeCp is methylcyclopentadienyl, C6H7)", "ωB97M-V": 213.6, "PW6B95-D3(BJ)": 210.9, "PBE0-D3(BJ)": 208.8, "r²SCAN-D4": 211.8}, {"member": "a hydride on nitride (silicon nitride, as SiH(NH2)3), at its Si–H: Mo(MeCp)(CO)2(NO) + SiH(NH2)3 → MoH(CO)2(NO) + Si(NH2)3(cyclo[C(CH3)CHCHCHCH]) (MeCp is methylcyclopentadienyl, C6H7)", "note": "The highest saddle is also held by another of the model's groups (Mo–N 2.25 Å, order 0.40). Unless that is a neighbouring group of the site itself, a surface may not offer it, so the saddle may lie too low.", "ωB97M-V": 153.5, "PW6B95-D3(BJ)": 142.8, "PBE0-D3(BJ)": 136.7, "r²SCAN-D4": 135.3}, {"member": "a phenolic hydroxyl (an oxidised carbon mask, or a resist, as C6H5OH), at its H–OC6H5: Mo(MeCp)(CO)2(NO) + C6H5OH → Mo(OC6H5)(CO)2(NO) + MeCpH (MeCp is methylcyclopentadienyl, C6H7)", "ωB97M-V": 120.9, "PW6B95-D3(BJ)": 118.1, "PBE0-D3(BJ)": 103.5, "r²SCAN-D4": 92.3}, {"member": "a silanol on nitride (silicon nitride, as Si(OH)(NH2)3), at its H–OSi(NH2)3: Mo(MeCp)(CO)2(NO) + Si(OH)(NH2)3 → Mo(OSi(NH2)3)(CO)2(NO) + MeCpH (MeCp is methylcyclopentadienyl, C6H7)", "note": "The highest saddle is also held by another of the model's groups (Mo–N 2.29 Å, order 0.40). Unless that is a neighbouring group of the site itself, a surface may not offer it, so the saddle may lie too low. Its own record has other doubts.", "ωB97M-V": 67.2, "PW6B95-D3(BJ)": 64.0, "PBE0-D3(BJ)": 52.6, "r²SCAN-D4": 39.8}, {"member": "a silanol, in a model with no Si–H (silica, as Si(OH)4), at its H–OSi(OH)3: Mo(MeCp)(CO)2(NO) + Si(OH)4 → Mo(OSi(OH)3)(CO)2(NO) + MeCpH (MeCp is methylcyclopentadienyl, C6H7)", "note": "The highest saddle is also held by another of the model's groups (Mo–O 2.33 Å, order 0.29). Unless that is a neighbouring group of the site itself, a surface may not offer it, so the saddle may lie too low. Its own record has other doubts.", "ωB97M-V": 108.3, "PW6B95-D3(BJ)": 108.1, "PBE0-D3(BJ)": 98.3, "r²SCAN-D4": 81.4}, {"member": "an amino group (silicon nitride, as Si(NH2)4), at its H–NHSi(NH2)3: Mo(MeCp)(CO)2(NO) + Si(NH2)4 → Mo(NHSi(NH2)3)(CO)2(NO) + MeCpH (MeCp is methylcyclopentadienyl, C6H7)", "note": "The highest saddle is also held by another of the model's groups (Mo–N 2.33 Å, order 0.39). Unless that is a neighbouring group of the site itself, a surface may not offer it, so the saddle may lie too low.", "ωB97M-V": 105.5, "PW6B95-D3(BJ)": 101.5, "PBE0-D3(BJ)": 83.0, "r²SCAN-D4": 72.8}, {"member": "an amino group (silicon nitride, as Si(NH2)4), at its Si–NH2: Mo(MeCp)(CO)2(NO) + Si(NH2)4 → Mo(NH2)(CO)2(NO) + Si(NH2)3(cyclo[C(CH3)CHCHCHCH]) (MeCp is methylcyclopentadienyl, C6H7)", "note": "The highest saddle is also held by another of the model's groups (Mo–N 2.26 Å, order 0.45). Unless that is a neighbouring group of the site itself, a surface may not offer it, so the saddle may lie too low.", "ωB97M-V": 154.7, "PW6B95-D3(BJ)": 151.1, "PBE0-D3(BJ)": 144.8, "r²SCAN-D4": 144.9}], "agreement": {"margin": 4.0, "all methods": {"on_each_member's_sign": {"agree": 7, "disagree": 0}, "on_each_pair's_order": {"agree": 19, "disagree": 0, "too_close_to_tell": 2}}, "PW6B95-D3(BJ) against ωB97M-V": {"on_each_member's_sign": {"agree": 7, "disagree": 0}, "on_each_pair's_order": {"agree": 19, "disagree": 0, "too_close_to_tell": 2}, "mean_difference": -3.89, "mean_absolute_difference_as_percent_of_the_mean_size": 2.9, "mean_absolute_difference_in_changes_between_members_as_percent_of_their_mean_size": 6.0}, "PBE0-D3(BJ) against ωB97M-V": {"on_each_member's_sign": {"agree": 7, "disagree": 0}, "on_each_pair's_order": {"agree": 19, "disagree": 0, "too_close_to_tell": 2}, "mean_difference": -13.7, "mean_absolute_difference_as_percent_of_the_mean_size": 10.4, "mean_absolute_difference_in_changes_between_members_as_percent_of_their_mean_size": 12.9}, "r²SCAN-D4 against ωB97M-V": {"on_each_member's_sign": {"agree": 7, "disagree": 0}, "on_each_pair's_order": {"agree": 19, "disagree": 0, "too_close_to_tell": 2}, "mean_difference": -20.8, "mean_absolute_difference_as_percent_of_the_mean_size": 15.7, "mean_absolute_difference_in_changes_between_members_as_percent_of_their_mean_size": 23.9}}}]}